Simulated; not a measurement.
{"material": "Pnma Sb₂S₃(100) on Cmce BaB₂Se₆(001)", "family": "junctions of semiconductors and insulators", "design": {"substrate": "BaB2Se6", "film": "Sb2S3", "fit": 1}, "method": "One abrupt interface between two stoichiometric slabs in vacuum, at 0 K, with the film strained to the substrate. Indices are on the axes of each space group's standard setting. Each crystal was relaxed beforehand in r²SCAN+rVV10 in VASP. The learned potential PET-MAD ranked its faces and endings, and with D3 chose the arrangement, and but for magnetic metals and some other magnets set the film's thinning and inner displacements and each slab's far face, which DFT holds as they are. r²SCAN+rVV10 in our DFT code (PAW, 480 eV, dipole correction) relaxed up to 6 Å on each side of the interface, and the same atoms of each slab alone, for up to three pairs of endings. The values are those of the pair with the highest work of separation less the cost of its two cuts, which is the potential's less what the bare slabs gain in DFT. Band edges are those of the unstrained bulk crystals in HSE06, plus any spin–orbit shift from r²SCAN in VASP, lined up by the atoms' potentials in each slab's middle, and followed to the interface along any field there.", "check_against_measurements": {"summary": "The valence offsets were compared with published measurements on 103 pairs, whatever face was measured, and the conduction offsets on 40, many of them derived from measured gaps. They were 0.91 and 0.93 eV off (root mean square). Half of the valence offsets were within 0.38 eV, but 19 missed by over 1 eV, and the worst by 3.9 eV. Sorted afterwards, those with a face that is said to be made neutral by a partly filled plane, or with a warning of a field, did no better than predicting no change, and those with a gap of over 6 eV were about 1.2 eV off. The work and the dipole are unchecked. About a fifth of the library was added after this comparison: most of its magnets, ordered alloys and semimetals, every crystal of over 24 atoms, and those with Pr, Nd or a noble gas.", "properties": {"valence offset": {"bar": "missed, with a mean error in a change of 0.92 eV, against a bar of 0.35 and 1.76 for predicting no change", "least_change_taken_as_resolved": "0.95 eV"}, "conduction offset": {"bar": "missed, with a mean error in a change of 0.70 eV, against a bar of 0.35 and 1.42 for predicting no change", "least_change_taken_as_resolved": "0.95 eV"}}}, "warnings": ["Nothing tests how far the two crystals would react in time, or whether this interface could be grown. Other faces, endings or oxygen contents can give very different values."], "substrate": {"formula": "BaB2Se6", "space_group": "Cmce", "lattice_lengths_A": [11.283, 7.697, 10.299], "face": "(001)", "cells_in_the_ending": 1, "outer_planes_before_relaxing": "Se, Se₂ at 0.5 Å, BaB₂ at 1.4 Å, Se₂ at 2.4 Å", "on_the_relaxed_bare_face": "each element's outermost atom lies at a depth of 0.0 Å for Se, 1.4 Å for B and 1.7 Å for Ba", "hse06_gap_eV": 2.59, "r2scan_rvv10_gap_without_spin_orbit_coupling_eV": 1.95, "spin_orbit_coupling_included": true, "bare_ionisation_energy_eV": 6.03, "bare_electron_affinity_eV": 3.44}, "film": {"formula": "Sb2S3", "space_group": "Pnma", "lattice_lengths_A": [11.443, 3.839, 11.22], "face": "(100)", "cells_in_the_ending": 1, "outer_planes_before_relaxing": "S, SbS at 0.8 Å, SbS at 1.9 Å, SbS at 2.8 Å", "on_the_relaxed_bare_face": "each element's outermost atom lies at a depth of 0.0 Å for S and 0.7 Å for Sb", "note": "The lattice lengths are the unstrained crystal's, and the bare levels the strained film's.", "hse06_gap_eV": 1.78, "r2scan_rvv10_gap_without_spin_orbit_coupling_eV": 1.47, "spin_orbit_coupling_included": true, "bare_ionisation_energy_eV": 5.8, "bare_electron_affinity_eV": 4.01}, "fit": "2 cells of Sb₂S₃(100) on 2 of BaB₂Se₆(001), with [010] along [010], in 86.8 Å² and 152 atoms; the film is strained by +0.6% and +0.2% in the plane and +0.0% along its normal", "values": {"valence_offset_eV": 0.25, "conduction_offset_eV": -0.55, "work_of_separation_J_per_m2": 0.22, "shortest_distance_across_A": 3.47, "interface_dipole_eV": 0.02, "alignment": "straddling (type I), with the lower conduction edge in Sb₂S₃ and the higher valence edge in Sb₂S₃"}, "standard_errors": {}, "definitions": {"valence_offset_eV": "The film's valence edge less the substrate's.", "conduction_offset_eV": "The film's conduction edge less the substrate's.", "work_of_separation_J_per_m2": "The energy to part the interface into two relaxed slabs, with the film still strained.", "shortest_distance_across_A": "The shortest distance between an atom of the substrate and one of the film.", "interface_dipole_eV": "How far joining raises the film's levels against the substrate's, from where a common vacuum level puts them."}, "search": ["the learned potential PET-MAD, with D3's dispersion, relaxed 32 placings, and has a work of separation of 0.22 J/m² for this one", "BaB₂Se₆ ends, before relaxing and in one cell of its face, in Se, Se₂ at 0.5 Å, BaB₂ at 1.4 Å, Se₂ at 2.4 Å", "Sb₂S₃ ends, before relaxing and in one cell of its face, in S, SbS at 0.8 Å, SbS at 1.9 Å, SbS at 2.8 Å"], "other_endings": [], "bonding": "shortest distance across 3.47 Å (S–Se, the film's atom first); contacts within 1.17 times their covalent radii and 0.7 Å of both atoms' shortest: none", "structure": {"cell_A": [[-4.338, 6.359, 0.0], [-9.321, -6.359, 0.0], [0.0, 0.0, 56.0]], "symbols": "Se Se Se Ba B B Se Se Se Se Se Se Ba B B Se Se Se Se Se Se Ba B B Se Se Se Se Se Se Ba B B Se Se Se Se Se Se Ba B B Se Se Se Se Se Se Ba B B Se Se Se Se Se Se Ba B B Se Se Se Se Se Se Ba B B Se Se Se S Sb S S Sb Sb S S Sb S S Sb S S Sb Sb S S Sb S S Sb S S Sb Sb S S Sb S S Sb S S Sb Sb S S Sb S S Sb S S Sb Sb S S Sb S S Sb S S Sb Sb S S Sb S S Sb S S Sb Sb S S Sb S S Sb S S Sb Sb S S Sb S", "substrate_atoms": 72, "positions_from_the_learned_potential_A": [[-2.69, 3.94, 6.8], [-3.11, 0.76, 7.17], [-8.9, -3.19, 7.16], [-6.85, 0.02, 8.54], [-10.48, -2.41, 8.17], [-3.26, 2.52, 8.17], [-10.21, -0.62, 9.09], [-5.03, 2.91, 9.09], [-1.85, 2.71, 9.7], [-13.22, -0.64, 11.93], [-5.68, 2.51, 12.39], [-9.58, -0.15, 12.39], [-2.17, 3.18, 13.37], [-7.89, -0.72, 13.37], [-5.77, 0.72, 13.37], [-7.98, -2.51, 14.34], [-4.08, 0.15, 14.34], [-0.44, 0.64, 14.8], [-2.61, 3.82, 17.08], [-3.32, 0.67, 17.54], [-8.74, -3.02, 17.54], [-6.83, 0.0, 18.51], [-10.43, -2.46, 18.51], [-3.23, 2.46, 18.51], [-10.34, -0.67, 19.49], [-4.92, 3.02, 19.49], [-1.73, 2.54, 19.95], [-13.27, -0.48, 22.17], [-5.6, 2.57, 22.68], [-9.66, -0.33, 22.88], [-2.24, 3.16, 23.46], [-7.89, -0.72, 23.77], [-5.82, 0.78, 23.63], [-7.69, -2.46, 24.79], [-4.19, 0.07, 24.61], [-0.53, 0.74, 25.02], [-5.19, -2.42, 6.8], [-9.94, 0.76, 7.17], [-6.4, 3.17, 7.16], [-0.02, 0.02, 8.54], [-3.65, -2.41, 8.17], [-5.75, -3.84, 8.17], [-3.38, -0.62, 9.09], [-7.52, -3.45, 9.09], [-8.68, 2.71, 9.7], [-6.39, -0.64, 11.93], [-8.17, -3.85, 12.39], [-2.75, -0.15, 12.39], [-4.66, -3.18, 13.37], [-1.06, -0.72, 13.37], [-8.26, -5.64, 13.37], [-5.49, 3.85, 14.34], [-10.91, 0.15, 14.34], [-7.27, 0.64, 14.8], [-5.1, -2.54, 17.08], [-10.15, 0.67, 17.54], [-6.25, 3.33, 17.54], [0.0, 0.0, 18.51], [-3.6, -2.46, 18.51], [-10.06, 2.46, 18.51], [-3.51, -0.67, 19.49], [-7.41, -3.33, 19.49], [-8.56, 2.54, 19.95], [-6.53, -0.52, 22.18], [-7.96, -3.82, 22.85], [-2.84, -0.22, 22.67], [-4.63, -3.14, 23.33], [-1.09, -0.65, 23.62], [-8.26, -5.62, 23.73], [-5.38, 3.93, 24.61], [-11.06, -0.07, 24.79], [-7.29, 0.77, 25.07], [-10.28, 0.67, 49.2], [-8.4, -5.03, 48.52], [-4.66, -2.48, 48.46], [-3.87, 5.03, 47.41], [-8.83, 1.66, 47.28], [-2.43, -0.97, 46.54], [-7.67, -4.54, 46.25], [-6.8, 3.04, 45.52], [-12.35, -0.75, 45.17], [-1.25, -0.16, 44.5], [-9.12, 1.48, 43.5], [-4.43, -2.3, 42.84], [-8.16, -4.88, 42.58], [-6.21, 3.45, 41.74], [-10.38, 0.6, 41.49], [-1.06, -0.0, 40.82], [-5.23, -2.86, 40.58], [-12.59, -0.88, 39.74], [-7.01, 2.89, 39.46], [-2.32, -0.87, 38.81], [-10.23, 0.72, 37.78], [-8.42, -5.06, 37.14], [-4.67, -2.47, 36.86], [-3.82, 5.09, 36.02], [-8.97, 1.58, 35.77], [-2.46, -0.98, 35.11], [-7.62, -4.5, 34.86], [-6.76, 3.07, 34.02], [-12.33, -0.7, 33.75], [-1.2, -0.12, 33.1], [-9.18, 1.4, 32.09], [-4.45, -2.35, 31.45], [-8.2, -4.9, 31.06], [-6.26, 3.41, 30.4], [-10.34, 0.62, 30.02], [-0.93, 0.07, 29.38], [-5.28, -2.93, 29.2], [-12.6, -0.92, 28.18], [-6.99, 2.9, 28.13], [-2.37, -0.92, 27.49], [-8.11, -2.51, 49.2], [-10.56, -1.85, 48.52], [-6.82, 0.7, 48.46], [-1.7, 1.86, 47.41], [-6.67, -1.52, 47.28], [-4.6, 2.21, 46.54], [-9.84, -1.36, 46.25], [-4.63, -0.14, 45.52], [-10.18, -3.93, 45.17], [-3.42, 3.02, 44.5], [-6.95, -1.7, 43.5], [-6.59, 0.88, 42.84], [-10.33, -1.7, 42.58], [-4.04, 0.27, 41.74], [-8.21, -2.58, 41.49], [-3.23, 3.18, 40.82], [-7.4, 0.32, 40.58], [-10.42, -4.06, 39.74], [-4.85, -0.29, 39.46], [-4.49, 2.31, 38.81], [-8.06, -2.46, 37.78], [-10.59, -1.88, 37.14], [-6.84, 0.71, 36.86], [-1.65, 1.92, 36.02], [-6.81, -1.6, 35.77], [-4.63, 2.2, 35.11], [-9.79, -1.32, 34.86], [-4.6, -0.11, 34.02], [-10.17, -3.88, 33.75], [-3.37, 3.06, 33.1], [-7.01, -1.76, 32.08], [-6.61, 0.83, 31.46], [-10.37, -1.73, 31.07], [-4.1, 0.21, 30.4], [-8.18, -2.57, 30.02], [-3.09, 3.25, 29.42], [-7.43, 0.28, 29.19], [-10.43, -4.06, 28.19], [-4.83, -0.27, 28.11], [-4.51, 2.25, 27.49]], "relaxed_positions_A": [[-2.69, 3.94, 6.8], [-3.11, 0.76, 7.17], [-8.9, -3.19, 7.16], [-6.85, 0.02, 8.54], [-10.48, -2.41, 8.17], [-3.26, 2.52, 8.17], [-10.21, -0.62, 9.09], [-5.03, 2.91, 9.09], [-1.85, 2.71, 9.7], [-13.22, -0.64, 11.93], [-5.68, 2.51, 12.39], [-9.58, -0.15, 12.39], [-2.17, 3.18, 13.37], [-7.89, -0.72, 13.37], [-5.77, 0.72, 13.37], [-7.98, -2.51, 14.34], [-4.08, 0.15, 14.34], [-0.44, 0.64, 14.8], [-2.61, 3.82, 17.08], [-3.32, 0.67, 17.54], [-8.74, -3.02, 17.54], [-6.83, 0.0, 18.51], [-10.43, -2.46, 18.51], [-3.23, 2.46, 18.51], [-10.34, -0.67, 19.49], [-4.92, 3.02, 19.49], [-1.73, 2.54, 19.95], [-13.26, -0.51, 22.14], [-5.6, 2.57, 22.67], [-9.65, -0.3, 22.84], [-2.24, 3.17, 23.43], [-7.88, -0.71, 23.74], [-5.81, 0.78, 23.62], [-7.72, -2.46, 24.76], [-4.17, 0.09, 24.59], [-0.53, 0.75, 24.99], [-5.19, -2.42, 6.8], [-9.94, 0.76, 7.17], [-6.4, 3.17, 7.16], [-0.02, 0.02, 8.54], [-3.65, -2.41, 8.17], [-5.75, -3.84, 8.17], [-3.38, -0.62, 9.09], [-7.52, -3.45, 9.09], [-8.68, 2.71, 9.7], [-6.39, -0.64, 11.93], [-8.17, -3.85, 12.39], [-2.75, -0.15, 12.39], [-4.66, -3.18, 13.37], [-1.06, -0.72, 13.37], [-8.26, -5.64, 13.37], [-5.49, 3.85, 14.34], [-10.91, 0.15, 14.34], [-7.27, 0.64, 14.8], [-5.1, -2.54, 17.08], [-10.15, 0.67, 17.54], [-6.25, 3.33, 17.54], [0.0, 0.0, 18.51], [-3.6, -2.46, 18.51], [-10.06, 2.46, 18.51], [-3.51, -0.67, 19.49], [-7.41, -3.33, 19.49], [-8.56, 2.54, 19.95], [-6.5, -0.55, 22.17], [-7.96, -3.81, 22.81], [-2.84, -0.21, 22.65], [-4.62, -3.14, 23.34], [-1.09, -0.65, 23.6], [-8.27, -5.61, 23.69], [-5.4, 3.94, 24.6], [-11.05, -0.05, 24.75], [-7.3, 0.77, 25.06], [-10.31, 0.64, 49.22], [-8.43, -5.06, 48.54], [-4.69, -2.51, 48.48], [-3.9, 5.01, 47.43], [-8.86, 1.63, 47.3], [-2.46, -0.99, 46.56], [-7.7, -4.57, 46.27], [-6.83, 3.02, 45.54], [-12.38, -0.78, 45.19], [-1.28, -0.19, 44.52], [-9.15, 1.45, 43.52], [-4.46, -2.33, 42.86], [-8.2, -4.91, 42.6], [-6.24, 3.42, 41.76], [-10.41, 0.57, 41.51], [-1.09, -0.03, 40.84], [-5.26, -2.89, 40.6], [-12.62, -0.91, 39.76], [-7.04, 2.86, 39.48], [-2.35, -0.9, 38.83], [-10.26, 0.69, 37.8], [-8.45, -5.09, 37.16], [-4.7, -2.49, 36.88], [-3.85, 5.07, 36.04], [-9.0, 1.56, 35.79], [-2.49, -1.01, 35.13], [-7.65, -4.53, 34.88], [-6.79, 3.04, 34.04], [-12.36, -0.73, 33.77], [-1.23, -0.14, 33.12], [-9.17, 1.4, 32.11], [-4.44, -2.35, 31.47], [-8.2, -4.91, 31.12], [-6.27, 3.41, 30.39], [-10.37, 0.61, 30.08], [-0.95, 0.05, 29.37], [-5.28, -2.92, 29.22], [-12.58, -0.92, 28.2], [-6.98, 2.9, 28.11], [-2.35, -0.92, 27.48], [-8.14, -2.54, 49.22], [-10.59, -1.88, 48.54], [-6.85, 0.67, 48.48], [-1.73, 1.83, 47.43], [-6.7, -1.55, 47.3], [-4.63, 2.18, 46.56], [-9.87, -1.39, 46.27], [-4.66, -0.16, 45.54], [-10.21, -3.95, 45.19], [-3.45, 2.99, 44.52], [-6.98, -1.73, 43.52], [-6.62, 0.85, 42.86], [-10.36, -1.73, 42.6], [-4.07, 0.24, 41.76], [-8.24, -2.61, 41.51], [-3.26, 3.15, 40.84], [-7.43, 0.29, 40.6], [-10.45, -4.09, 39.76], [-4.88, -0.31, 39.48], [-4.52, 2.28, 38.83], [-8.09, -2.49, 37.8], [-10.62, -1.91, 37.16], [-6.87, 0.68, 36.88], [-1.68, 1.89, 36.04], [-6.84, -1.62, 35.79], [-4.66, 2.17, 35.13], [-9.82, -1.35, 34.88], [-4.63, -0.14, 34.04], [-10.2, -3.91, 33.77], [-3.4, 3.03, 33.12], [-7.01, -1.76, 32.1], [-6.61, 0.83, 31.47], [-10.38, -1.74, 31.12], [-4.1, 0.21, 30.4], [-8.2, -2.58, 30.07], [-3.1, 3.24, 29.42], [-7.42, 0.28, 29.2], [-10.41, -4.05, 28.22], [-4.85, -0.28, 28.12], [-4.51, 2.24, 27.5]], "largest_force_eV_per_A": 0.031}, "run_times": ["structure search with the learned potential PET-MAD and D3 (152 atoms): 321 s on 16 vCPUs (AMD EPYC).", "r²SCAN+rVV10 potentials and edges of a bulk crystal in our DFT code, 2 runs (18 to 20 atoms): 6 to 7 s each on 16 vCPUs (AMD EPYC).", "HSE06 band edges of a bulk crystal in our DFT code, 2 runs (18 to 20 atoms): 18 to 23 s each on 16 vCPUs (AMD EPYC, Intel Xeon).", "r²SCAN+rVV10 relaxation of a slab in our DFT code, 3 runs (72 to 152 atoms): 55 to 271 s each on 16 vCPUs (AMD EPYC, Intel Xeon).", "r²SCAN+rVV10 single point of a slab in our DFT code, 3 runs (72 to 152 atoms): 40 to 171 s each on 16 vCPUs (AMD EPYC)."]}